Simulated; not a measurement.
{"material": "R-3m NiBr₂(0001) on Fm-3m PbS(111)", "family": "junctions of semiconductors and insulators", "design": {"substrate": "PbS", "film": "NiBr2", "fit": 1}, "method": "One abrupt interface between two stoichiometric slabs in vacuum, at 0 K, with the film strained to the substrate. Indices are on the axes of each space group's standard setting. Each crystal was relaxed beforehand in r²SCAN+rVV10 in VASP. The learned potential PET-MAD ranked its faces and endings, and with D3 chose the arrangement, and but for magnetic metals and some other magnets set the film's thinning and inner displacements and each slab's far face, which DFT holds as they are. r²SCAN+rVV10 in our DFT code (PAW, 480 eV, dipole correction) relaxed up to 6 Å on each side of the interface, and the same atoms of each slab alone, for up to three pairs of endings. The values are those of the pair with the highest work of separation less the cost of its two cuts, which is the potential's less what the bare slabs gain in DFT. Band edges are those of the unstrained bulk crystals in HSE06, plus any spin–orbit shift, lined up by the atoms' potentials in each slab's middle, and followed to the interface along any field there. The spin–orbit shifts of PbS are HSE06's own, on that build. They're how far the whole zone's edges move, against the mean potential, when the coupling is turned on. The spin–orbit shifts of NiBr₂ are from r²SCAN in VASP.", "check_against_measurements": {"summary": "The valence offsets were compared with published measurements on 103 pairs, whatever face was measured, and the conduction offsets on 40, many of them derived from measured gaps. They were 0.91 and 0.93 eV off (root mean square). Half of the valence offsets were within 0.38 eV, but 19 missed by over 1 eV, and the worst by 3.9 eV. Sorted afterwards, those with a face that is said to be made neutral by a partly filled plane, or with a warning of a field, did no better than predicting no change, and those with a gap of over 6 eV were about 1.2 eV off. The work and the dipole are unchecked. About a fifth of the library was added after this comparison: most of its magnets, ordered alloys and semimetals, every crystal of over 24 atoms, and those with Pr, Nd or a noble gas.", "properties": {"valence offset": {"bar": "missed, with a mean error in a change of 0.92 eV, against a bar of 0.35 and 1.76 for predicting no change", "least_change_taken_as_resolved": "0.95 eV"}, "conduction offset": {"bar": "missed, with a mean error in a change of 0.70 eV, against a bar of 0.35 and 1.42 for predicting no change", "least_change_taken_as_resolved": "0.95 eV"}}}, "known_limit": "Our DFT code often warns that a k-mesh, which is shifted off Γ, lacks the crystal's symmetry. For 107 bulk crystals with that warning, the HSE06 gaps were within 0.1 eV of VASP's. Its effect on the slabs is untested.", "warnings": ["HSE06 can miss a magnet's gap by over 1 eV. It makes those of iron(III)'s and chromium(III)'s oxides too wide, and those of manganese(II)'s compounds too narrow.", "Nothing tests how far the two crystals would react in time, or whether this interface could be grown. Other faces, endings or oxygen contents can give very different values."], "caution": "Some of these results are doubtful; see the notes after them.", "substrate": {"formula": "PbS", "space_group": "Fm-3m", "lattice_lengths_A": [5.944, 5.944, 5.944], "face": "(111)", "cells_in_the_ending": 2, "outer_planes_before_relaxing": "Pb, S₂ at 1.7 Å", "on_the_relaxed_bare_face": "each element's outermost atom lies at a depth of 0.0 Å for Pb and 1.3 Å for S", "hse06_gap_eV": 0.3, "r2scan_rvv10_gap_without_spin_orbit_coupling_eV": 0.59, "spin_orbit_coupling_included": true, "bare_ionisation_energy_eV": 4.0, "bare_electron_affinity_eV": 3.7}, "film": {"formula": "NiBr2", "space_group": "R-3m", "lattice_lengths_A": [3.643, 3.643, 18.213], "face": "(0001)", "cells_in_the_ending": 1, "outer_planes_before_relaxing": "Br, Ni at 1.4 Å, Br at 2.8 Å", "on_the_relaxed_bare_face": "each element's outermost atom lies at a depth of 0.0 Å for Br and 1.4 Å for Ni", "note": "The lattice lengths are the unstrained crystal's, and the bare levels the strained film's.", "hse06_gap_eV": 3.27, "r2scan_rvv10_gap_without_spin_orbit_coupling_eV": 1.82, "spin_orbit_coupling_included": true, "bare_ionisation_energy_eV": 7.15, "bare_electron_affinity_eV": 3.88}, "fit": "8 cells of NiBr₂(0001) on 6 of PbS(111), with [11-20] along [1-21], in 91.8 Å² and 156 atoms; the film is strained by −0.1% and −0.1% in the plane and +0.1% along its normal", "values": {"valence_offset_eV": -2.34, "conduction_offset_eV": 0.62, "work_of_separation_J_per_m2": 0.18, "shortest_distance_across_A": 3.47, "interface_dipole_eV": 0.8, "alignment": "straddling (type I), with the lower conduction edge in PbS and the higher valence edge in PbS"}, "standard_errors": {"valence_offset_eV": 0.2, "conduction_offset_eV": 0.2, "interface_dipole_eV": 0.2}, "definitions": {"valence_offset_eV": "The film's valence edge less the substrate's.", "conduction_offset_eV": "The film's conduction edge less the substrate's.", "work_of_separation_J_per_m2": "The energy to part the interface into two relaxed slabs, with the film still strained.", "shortest_distance_across_A": "The shortest distance between an atom of the substrate and one of the film.", "interface_dipole_eV": "How far joining raises the film's levels against the substrate's, from where a common vacuum level puts them.", "standard_errors": "Rough allowances for tied endings, a field in a slab, charge in r²SCAN's bands or a semimetal's gap on the k-mesh. They aren't statistical, and leave out the method's own error."}, "search": ["the learned potential PET-MAD, with D3's dispersion, relaxed 32 placings, and has a work of separation of 0.22 J/m² for this one", "PbS(111) is made neutral by a partly filled outer plane, and ends, before relaxing and in 2 cells of its face, in Pb, S₂ at 1.7 Å", "NiBr₂ ends, before relaxing and in one cell of its face, in Br, Ni at 1.4 Å, Br at 2.8 Å", "the potential has no spin, and was given Mg in place of Ni", "in the search, magnetic NiBr₂ kept its bulk's structure throughout"], "other_endings": [], "bonding": "shortest distance across 3.47 Å (Br–Pb, the film's atom first); contacts within 1.17 times their covalent radii and 0.7 Å of both atoms' shortest: none", "magnetism": ["bulk NiBr₂ is antiferromagnetic, with 1.5 µB on Ni, which came lowest from 4 collinear starts in VASP's r²SCAN before it was relaxed, by 5 meV for each magnetic atom; longer and non-collinear orders weren't tried, and the real crystal's may differ", "in our DFT code's spheres, which differ from VASP's, its magnetic atoms nearest the interface have 1.5 µB on Ni, against 1.5 µB on Ni at the bare face; inside the slab they have 1.5 µB on Ni", "NiBr₂'s cells are counted as magnetic ones, and its slab's moments needn't cancel", "NiBr₂'s spin–orbit shifts are for one arbitrary direction of its spins", "with spins started as in the bulk, the joined cell has 15.8 µB, and its parts 16.0"], "moments_of_the_structures_atoms_bohr_magnetons": [0.0, 0.0, -0.0, -0.0, 0.0, -0.0, 0.0, 0.0, 0.0, 0.0, 0.0, 0.0, 0.0, 0.0, 0.0, 0.0, 0.0, 0.0, 0.0, 0.0, 0.0, 0.0, 0.0, 0.0, 0.0, 0.01, 0.0, 0.0, 0.0, 0.0, -0.0, -0.0, 0.0, -0.0, 0.0, 0.0, -0.0, 0.0, 0.0, 0.0, 0.0, 0.0, 0.0, 0.0, 0.0, 0.0, 0.0, 0.0, 0.0, 0.0, 0.0, 0.0, 0.0, 0.01, 0.0, 0.0, 0.0, 0.0, -0.0, -0.0, 0.0, -0.0, 0.0, 0.0, 0.0, 0.0, 0.0, 0.0, 0.0, 0.0, 0.0, 0.0, 0.0, 0.0, 0.0, 0.0, 0.0, 0.0, 0.0, 0.0, 0.0, 0.01, 0.0, 0.0, 0.17, 1.53, 0.17, -0.17, -1.53, -0.17, 0.17, 1.52, 0.16, 0.17, 1.53, 0.17, -0.17, -1.53, -0.17, 0.17, 1.52, 0.16, 0.17, 1.53, 0.17, -0.17, -1.53, -0.17, 0.17, 1.52, 0.16, 0.17, 1.53, 0.17, -0.17, -1.53, -0.17, 0.17, 1.52, 0.17, 0.17, 1.53, 0.17, -0.17, -1.53, -0.17, 0.17, 1.52, 0.16, 0.17, 1.53, 0.17, -0.17, -1.53, -0.17, 0.17, 1.52, 0.16, 0.17, 1.53, 0.17, -0.17, -1.53, -0.17, 0.17, 1.52, 0.16, 0.17, 1.53, 0.17, -0.17, -1.53, -0.17, 0.17, 1.52, 0.17], "structure": {"cell_A": [[0.0, 7.28, 0.0], [-12.61, 0.0, 0.0], [0.0, 0.0, 56.0]], "symbols": "Pb S S Pb Pb S S Pb Pb S S Pb Pb S S Pb Pb S S Pb Pb S S Pb Pb S S Pb Pb S S Pb Pb S S Pb Pb S S Pb Pb S S Pb Pb S S Pb Pb S S Pb Pb S S Pb Pb S S Pb Pb S S Pb Pb S S Pb Pb S S Pb Pb S S Pb Pb S S Pb Pb S S Pb Br Ni Br Br Ni Br Br Ni Br Br Ni Br Br Ni Br Br Ni Br Br Ni Br Br Ni Br Br Ni Br Br Ni Br Br Ni Br Br Ni Br Br Ni Br Br Ni Br Br Ni Br Br Ni Br Br Ni Br Br Ni Br Br Ni Br Br Ni Br Br Ni Br Br Ni Br Br Ni Br Br Ni Br", "substrate_atoms": 84, "positions_from_the_learned_potential_A": [[-6.3, 6.24, 7.1], [-8.41, 5.03, 8.41], [-6.31, 1.09, 8.62], [-8.41, 0.05, 10.25], [-6.3, 3.64, 10.26], [-6.31, 5.99, 12.02], [-8.41, 2.51, 11.92], [-6.3, 1.21, 13.7], [-8.41, 4.85, 13.7], [-8.41, 0.0, 15.42], [-6.3, 3.64, 15.42], [-8.41, 2.43, 17.13], [-6.3, 6.07, 17.13], [-6.3, 1.21, 18.85], [-8.41, 4.85, 18.85], [-6.3, 3.64, 20.57], [-8.41, 0.0, 20.57], [-8.41, 2.43, 22.28], [-6.3, 6.07, 22.28], [-8.41, 4.85, 24.0], [-6.3, 1.21, 24.0], [-6.3, 3.72, 25.64], [-8.41, 7.19, 25.74], [-6.3, 6.1, 27.44], [-8.42, 2.38, 27.43], [-8.44, 4.72, 29.19], [-6.32, 1.32, 29.02], [-6.32, 3.51, 30.5], [-2.1, 6.24, 7.1], [-4.2, 5.03, 8.41], [-2.11, 1.09, 8.62], [-4.21, 0.05, 10.25], [-2.1, 3.64, 10.26], [-2.1, 5.99, 12.02], [-4.2, 2.51, 11.92], [-2.1, 1.21, 13.7], [-4.2, 4.85, 13.7], [-4.2, 0.0, 15.42], [-2.1, 3.64, 15.42], [-4.2, 2.43, 17.13], [-2.1, 6.07, 17.13], [-2.1, 1.21, 18.85], [-4.2, 4.85, 18.85], [-2.1, 3.64, 20.57], [-4.2, 0.0, 20.57], [-4.2, 2.43, 22.28], [-2.1, 6.07, 22.28], [-4.2, 4.85, 24.0], [-2.1, 1.21, 24.0], [-2.1, 3.72, 25.65], [-4.19, 7.2, 25.75], [-2.09, 6.08, 27.47], [-4.19, 2.39, 27.44], [-4.17, 4.7, 29.26], [-2.1, 1.32, 29.06], [-2.09, 3.46, 30.62], [-10.5, 6.24, 7.1], [-12.61, 5.03, 8.41], [-10.51, 1.09, 8.62], [-0.0, 0.05, 10.25], [-10.5, 3.64, 10.26], [-10.51, 5.99, 12.02], [-12.61, 2.51, 11.92], [-10.51, 1.21, 13.7], [-12.61, 4.85, 13.7], [0.0, 0.0, 15.42], [-10.51, 3.64, 15.42], [0.0, 2.43, 17.13], [-10.51, 6.07, 17.13], [-10.51, 1.21, 18.85], [-12.61, 4.85, 18.85], [-10.51, 3.64, 20.57], [0.0, 0.0, 20.57], [0.0, 2.43, 22.28], [-10.51, 6.07, 22.28], [0.0, 4.85, 24.0], [-10.51, 1.21, 24.0], [-10.52, 3.72, 25.66], [-12.61, 7.22, 25.73], [-10.51, 6.08, 27.47], [-12.6, 2.38, 27.47], [-12.6, 4.67, 29.3], [-10.5, 1.32, 29.08], [-10.48, 3.48, 30.61], [-10.18, 3.45, 48.9], [-9.12, 5.27, 47.48], [-8.07, 3.45, 46.06], [-9.12, 5.27, 42.83], [-8.07, 3.45, 41.41], [-10.18, 3.45, 39.99], [-8.07, 3.45, 36.75], [-10.18, 3.45, 35.33], [-9.12, 5.27, 33.91], [-7.02, 1.63, 48.9], [-5.97, 3.45, 47.48], [-4.92, 1.63, 46.06], [-5.97, 3.45, 42.83], [-4.92, 1.63, 41.41], [-7.02, 1.63, 39.99], [-4.92, 1.63, 36.75], [-7.02, 1.63, 35.33], [-5.97, 3.45, 33.91], [-10.18, 7.09, 48.9], [-9.12, 1.63, 47.48], [-8.07, 7.09, 46.06], [-9.12, 1.63, 42.83], [-8.07, 7.09, 41.41], [-10.18, 7.09, 39.99], [-8.07, 7.09, 36.75], [-10.18, 7.09, 35.33], [-9.12, 1.63, 33.91], [-7.02, 5.27, 48.9], [-5.97, 7.09, 47.48], [-4.92, 5.27, 46.06], [-5.97, 7.09, 42.83], [-4.92, 5.27, 41.41], [-7.02, 5.27, 39.99], [-4.92, 5.27, 36.75], [-7.02, 5.27, 35.33], [-5.97, 7.09, 33.91], [-3.87, 3.45, 48.9], [-2.82, 5.27, 47.48], [-1.77, 3.45, 46.06], [-2.82, 5.27, 42.83], [-1.77, 3.45, 41.41], [-3.87, 3.45, 39.99], [-1.77, 3.45, 36.75], [-3.87, 3.45, 35.33], [-2.82, 5.27, 33.91], [-0.72, 1.63, 48.9], [-12.28, 3.45, 47.48], [-11.23, 1.63, 46.06], [-12.28, 3.45, 42.83], [-11.23, 1.63, 41.41], [-0.72, 1.63, 39.99], [-11.23, 1.63, 36.75], [-0.72, 1.63, 35.33], [-12.28, 3.45, 33.91], [-3.87, 7.09, 48.9], [-2.82, 1.63, 47.48], [-1.77, 7.09, 46.06], [-2.82, 1.63, 42.83], [-1.77, 7.09, 41.41], [-3.87, 7.09, 39.99], [-1.77, 7.09, 36.75], [-3.87, 7.09, 35.33], [-2.82, 1.63, 33.91], [-0.72, 5.27, 48.9], [-12.28, 7.09, 47.48], [-11.23, 5.27, 46.06], [-12.28, 7.09, 42.83], [-11.23, 5.27, 41.41], [-0.72, 5.27, 39.99], [-11.23, 5.27, 36.75], [-0.72, 5.27, 35.33], [-12.28, 7.09, 33.91]], "relaxed_positions_A": [[-6.3, 6.24, 7.1], [-8.41, 5.03, 8.41], [-6.31, 1.09, 8.62], [-8.41, 0.05, 10.25], [-6.3, 3.64, 10.26], [-6.31, 5.99, 12.02], [-8.41, 2.51, 11.92], [-6.3, 1.21, 13.7], [-8.41, 4.85, 13.7], [-8.41, 0.0, 15.42], [-6.3, 3.64, 15.42], [-8.41, 2.43, 17.13], [-6.3, 6.07, 17.13], [-6.3, 1.21, 18.85], [-8.41, 4.85, 18.85], [-6.3, 3.64, 20.57], [-8.41, 0.0, 20.57], [-8.41, 2.43, 22.28], [-6.3, 6.07, 22.28], [-8.41, 4.85, 24.0], [-6.3, 1.21, 24.0], [-6.3, 3.71, 25.65], [-8.41, 7.2, 25.76], [-6.3, 6.09, 27.42], [-8.42, 2.37, 27.43], [-8.43, 4.74, 29.2], [-6.31, 1.3, 29.03], [-6.32, 3.51, 30.49], [-2.1, 6.24, 7.1], [-4.2, 5.03, 8.41], [-2.11, 1.09, 8.62], [-4.21, 0.05, 10.25], [-2.1, 3.64, 10.26], [-2.1, 5.99, 12.02], [-4.2, 2.51, 11.92], [-2.1, 1.21, 13.7], [-4.2, 4.85, 13.7], [-4.2, 0.0, 15.42], [-2.1, 3.64, 15.42], [-4.2, 2.43, 17.13], [-2.1, 6.07, 17.13], [-2.1, 1.21, 18.85], [-4.2, 4.85, 18.85], [-2.1, 3.64, 20.57], [-4.2, 0.0, 20.57], [-4.2, 2.43, 22.28], [-2.1, 6.07, 22.28], [-4.2, 4.85, 24.0], [-2.1, 1.21, 24.0], [-2.1, 3.72, 25.66], [-4.19, 7.21, 25.76], [-2.09, 6.08, 27.45], [-4.19, 2.38, 27.45], [-4.17, 4.72, 29.26], [-2.1, 1.3, 29.07], [-2.09, 3.47, 30.59], [-10.5, 6.24, 7.1], [-12.61, 5.03, 8.41], [-10.51, 1.09, 8.62], [-0.0, 0.05, 10.25], [-10.5, 3.64, 10.26], [-10.51, 5.99, 12.02], [-12.61, 2.51, 11.92], [-10.51, 1.21, 13.7], [-12.61, 4.85, 13.7], [0.0, 0.0, 15.42], [-10.51, 3.64, 15.42], [0.0, 2.43, 17.13], [-10.51, 6.07, 17.13], [-10.51, 1.21, 18.85], [-12.61, 4.85, 18.85], [-10.51, 3.64, 20.57], [0.0, 0.0, 20.57], [0.0, 2.43, 22.28], [-10.51, 6.07, 22.28], [0.0, 4.85, 24.0], [-10.51, 1.21, 24.0], [-10.51, 3.72, 25.66], [-12.61, 7.22, 25.75], [-10.51, 6.08, 27.45], [-12.61, 2.37, 27.47], [-12.6, 4.7, 29.3], [-10.5, 1.3, 29.08], [-10.48, 3.48, 30.58], [-10.17, 3.45, 48.91], [-9.12, 5.27, 47.49], [-8.07, 3.45, 46.07], [-9.12, 5.27, 42.83], [-8.07, 3.45, 41.41], [-10.17, 3.45, 39.99], [-8.08, 3.45, 36.75], [-10.17, 3.45, 35.32], [-9.12, 5.27, 33.89], [-7.02, 1.63, 48.91], [-5.97, 3.45, 47.49], [-4.92, 1.63, 46.07], [-5.97, 3.45, 42.83], [-4.92, 1.63, 41.41], [-7.02, 1.63, 39.99], [-4.92, 1.63, 36.75], [-7.03, 1.62, 35.34], [-5.96, 3.45, 33.94], [-10.17, 7.09, 48.91], [-9.12, 1.63, 47.49], [-8.07, 7.09, 46.07], [-9.12, 1.63, 42.83], [-8.07, 7.09, 41.41], [-10.17, 7.09, 39.99], [-8.08, 7.09, 36.75], [-10.18, 7.09, 35.32], [-9.12, 1.63, 33.89], [-7.02, 5.27, 48.91], [-5.97, 7.09, 47.49], [-4.92, 5.27, 46.07], [-5.97, 7.09, 42.83], [-4.92, 5.27, 41.41], [-7.02, 5.27, 39.99], [-4.92, 5.27, 36.75], [-7.03, 5.28, 35.34], [-5.98, 7.09, 33.9], [-3.87, 3.45, 48.91], [-2.82, 5.27, 47.49], [-1.77, 3.45, 46.07], [-2.82, 5.27, 42.83], [-1.77, 3.45, 41.41], [-3.87, 3.45, 39.99], [-1.76, 3.45, 36.74], [-3.86, 3.45, 35.34], [-2.83, 5.27, 33.9], [-0.72, 1.63, 48.91], [-12.28, 3.45, 47.49], [-11.23, 1.63, 46.07], [-12.28, 3.45, 42.83], [-11.23, 1.63, 41.41], [-0.72, 1.63, 39.99], [-11.22, 1.63, 36.74], [-0.72, 1.62, 35.32], [-12.28, 3.45, 33.89], [-3.87, 7.09, 48.91], [-2.82, 1.63, 47.49], [-1.77, 7.09, 46.07], [-2.82, 1.63, 42.83], [-1.77, 7.09, 41.41], [-3.87, 7.09, 39.99], [-1.77, 7.09, 36.74], [-3.88, 7.09, 35.33], [-2.82, 1.63, 33.9], [-0.72, 5.27, 48.91], [-12.28, 7.09, 47.49], [-11.23, 5.27, 46.07], [-12.28, 7.09, 42.83], [-11.23, 5.27, 41.41], [-0.72, 5.27, 39.99], [-11.23, 5.27, 36.74], [-0.72, 5.28, 35.32], [-12.28, 7.09, 33.89]], "largest_force_eV_per_A": 0.061}, "notes_on_the_results": {"warnings": ["PbS's bare levels, and so the dipole, are those of its partly filled plane, and may be far from a real surface's. So may the line-up, where the crystals hardly bond.", "Spin–orbit coupling may close or invert PbS's gap, so its edges may be out by a few tenths of an eV.", "In r²SCAN's narrower gaps the two crystals' bands overlap, so charge that passes between them may make the offsets too small.", "The comparison with measurements had no search of the whole zone, and took every spin–orbit shift from r²SCAN, so it doesn't test how the edges of PbS are found here."]}, "run_times": ["structure search with the learned potential PET-MAD and D3 (156 atoms): 302 s on 16 vCPUs (AMD EPYC).", "r²SCAN+rVV10 potentials and edges of a bulk crystal in our DFT code, 2 runs (2 to 6 atoms): 5 to 11 s each on 16 vCPUs (AMD EPYC, Intel Xeon).", "HSE06 band edges of a bulk crystal in our DFT code, 2 runs (2 to 6 atoms): 8 to 20 s each on 16 vCPUs (AMD EPYC, Intel Xeon).", "r²SCAN+rVV10 relaxation of a slab in our DFT code, 3 runs (72 to 156 atoms): 24 to 657 s each on 16 vCPUs (AMD EPYC, Intel Xeon).", "r²SCAN+rVV10 single point of a slab in our DFT code (156 atoms): 760 s on 60 vCPUs (Intel Xeon).", "r²SCAN+rVV10 single point of a slab in our DFT code, 2 runs (72 to 84 atoms): 15 to 50 s each on 16 vCPUs (AMD EPYC).", "HSE06 band edges of PbS, at listed points and over the zone, in our DFT code (2 atoms): 9 s on 16 vCPUs (AMD EPYC).", "HSE06 band edges of PbS over the zone, without and with spin–orbit coupling, each started from r²SCAN, in our DFT code (2 atoms): 54 s on 16 vCPUs (Intel Xeon).", "HSE06 band edges of NiBr₂, at listed points and over the zone, in our DFT code (6 atoms): 19 s on 16 vCPUs (AMD EPYC)."]}